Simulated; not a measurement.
{"material": "Pm-3m KHgF₃(110) on Fddd Ag₂SO₄(011)", "family": "junctions of semiconductors and insulators", "design": {"substrate": "Ag2SO4", "film": "KHgF3", "fit": 1}, "method": "One abrupt interface between two stoichiometric slabs in vacuum, at 0 K, with the film strained to the substrate. Indices are on the axes of each space group's standard setting. Each crystal was relaxed beforehand in r²SCAN+rVV10 in VASP. The learned potential PET-MAD ranked its faces and endings, and with D3 chose the arrangement, and but for magnetic metals and some other magnets set the film's thinning and inner displacements and each slab's far face, which DFT holds as they are. r²SCAN+rVV10 in our DFT code (PAW, 480 eV, dipole correction) relaxed up to 6 Å on each side of the interface, and the same atoms of each slab alone, for up to three pairs of endings. The values are those of the pair with the highest work of separation less the cost of its two cuts, which is the potential's less what the bare slabs gain in DFT. Band edges are those of the unstrained bulk crystals in HSE06, plus any spin–orbit shift from r²SCAN in VASP, lined up by the atoms' potentials in each slab's middle, and followed to the interface along any field there.", "check_against_measurements": {"summary": "The valence offsets were compared with published measurements on 103 pairs, whatever face was measured, and the conduction offsets on 40, many of them derived from measured gaps. They were 0.91 and 0.93 eV off (root mean square). Half of the valence offsets were within 0.38 eV, but 19 missed by over 1 eV, and the worst by 3.9 eV. Sorted afterwards, those with a face that is said to be made neutral by a partly filled plane, or with a warning of a field, did no better than predicting no change, and those with a gap of over 6 eV were about 1.2 eV off. The work and the dipole are unchecked. About a fifth of the library was added after this comparison: most of its magnets, ordered alloys and semimetals, every crystal of over 24 atoms, and those with Pr, Nd or a noble gas.", "properties": {"valence offset": {"bar": "missed, with a mean error in a change of 0.92 eV, against a bar of 0.35 and 1.76 for predicting no change", "least_change_taken_as_resolved": "0.95 eV"}, "conduction offset": {"bar": "missed, with a mean error in a change of 0.70 eV, against a bar of 0.35 and 1.42 for predicting no change", "least_change_taken_as_resolved": "0.95 eV"}}}, "known_limit": "Our DFT code often warns that a k-mesh, which is shifted off Γ, lacks the crystal's symmetry. For 107 bulk crystals with that warning, the HSE06 gaps were within 0.1 eV of VASP's. Its effect on the slabs is untested.", "warnings": ["Nothing tests how far the two crystals would react in time, or whether this interface could be grown. Other faces, endings or oxygen contents can give very different values."], "caution": "Some of these results are doubtful; see the notes after them.", "substrate": {"formula": "Ag2SO4", "space_group": "Fddd", "lattice_lengths_A": [5.774, 10.155, 12.617], "face": "(011)", "cells_in_the_ending": 1, "outer_planes_before_relaxing": "Ag₂O₂, S₂O₄ at 1.4 Å, Ag₂O₂ at 2.8 Å", "on_the_relaxed_bare_face": "each element's outermost atom lies at a depth of 0.0 Å for O, 0.4 Å for Ag and 1.2 Å for S", "hse06_gap_eV": 3.16, "r2scan_rvv10_gap_without_spin_orbit_coupling_eV": 1.77, "spin_orbit_coupling_included": true, "bare_ionisation_energy_eV": 7.05, "bare_electron_affinity_eV": 3.88}, "film": {"formula": "KHgF3", "space_group": "Pm-3m", "lattice_lengths_A": [4.51, 4.51, 4.51], "face": "(110)", "cells_in_the_ending": 1, "outer_planes_before_relaxing": "F, KHgF at 1.6 Å (the cut goes through a plane of F₂, and leaves it partly filled, with F)", "on_the_relaxed_bare_face": "each element's outermost atom lies at a depth of 0.0 Å for F, 0.8 Å for Hg and 0.9 Å for K", "note": "The lattice lengths are the unstrained crystal's, and the bare levels the strained film's.", "hse06_gap_eV": 2.17, "r2scan_rvv10_gap_without_spin_orbit_coupling_eV": 1.03, "spin_orbit_coupling_included": true, "bare_ionisation_energy_eV": 6.78, "bare_electron_affinity_eV": 4.61}, "fit": "3 cells of KHgF₃(110) on 2 of Ag₂SO₄(011), with [1-11] along [01-1], in 93.5 Å² and 245 atoms; the film is strained by +4.5% and +3.7% in the plane and −5.4% along its normal", "values": {"valence_offset_eV": 0.32, "conduction_offset_eV": -0.68, "work_of_separation_J_per_m2": 0.6, "shortest_distance_across_A": 2.21, "interface_dipole_eV": 0.05, "alignment": "straddling (type I), with the lower conduction edge in KHgF₃ and the higher valence edge in KHgF₃"}, "standard_errors": {}, "definitions": {"valence_offset_eV": "The film's valence edge less the substrate's.", "conduction_offset_eV": "The film's conduction edge less the substrate's.", "work_of_separation_J_per_m2": "The energy to part the interface into two relaxed slabs, with the film still strained.", "shortest_distance_across_A": "The shortest distance between an atom of the substrate and one of the film.", "interface_dipole_eV": "How far joining raises the film's levels against the substrate's, from where a common vacuum level puts them."}, "search": ["the learned potential PET-MAD, with D3's dispersion, relaxed 32 placings, and has a work of separation of 0.55 J/m² for this one", "Ag₂SO₄ ends, before relaxing and in one cell of its face, in Ag₂O₂, S₂O₄ at 1.4 Å, Ag₂O₂ at 2.8 Å", "KHgF₃ ends, before relaxing and in one cell of its face, in F, KHgF at 1.6 Å (the cut goes through a plane of F₂, and leaves it partly filled, with F)"], "other_endings": [], "bonding": "shortest distance across 2.21 Å (F–Ag, the film's atom first); contacts within 1.17 times their covalent radii and 0.7 Å of both atoms' shortest: F–Ag 1.1 per nm² at 2.21 Å, K–O 4.3 per nm² at 2.79–3.14 Å, Hg–Ag 3.2 per nm² at 2.90–3.03 Å, K–S 1.1 per nm² at 3.53 Å", "structure": {"cell_A": [[0.0, 8.098, 0.0], [-11.549, 0.0, 0.0], [0.0, 0.0, 53.76]], "symbols": "Ag Ag O O O O S S O O O O Ag Ag Ag Ag O O O O S S O O O O Ag Ag Ag Ag O O O O S S O O O O Ag Ag Ag Ag O O O O S S O O O O Ag Ag Ag Ag O O O O S S O O O O Ag Ag Ag Ag O O O O S S O O O O Ag Ag Ag Ag O O O O S S O O O O Ag Ag Ag Ag O O O O S S O O O O Ag Ag Ag Ag O O O O S S O O O O Ag Ag Ag Ag O O O O S S O O O O Ag Ag F K Hg F F F K Hg F F F K Hg F F F K Hg F F F K Hg F F F K Hg F F F K Hg F F F K Hg F F F K Hg F F F K Hg F F F K Hg F F F K Hg F F F K Hg F F F K Hg F F F K Hg F F F K Hg F F F K Hg F F F K Hg F F F K Hg F F F K Hg F F F K Hg F F", "substrate_atoms": 140, "positions_from_the_learned_potential_A": [[-4.23, 1.27, 7.71], [-0.12, 5.32, 7.71], [-2.26, 0.46, 7.34], [-2.09, 4.51, 7.34], [-3.85, 5.9, 8.29], [-0.5, 1.86, 8.28], [-1.36, 0.64, 8.48], [-2.99, 4.69, 8.49], [-0.47, 7.56, 8.64], [-3.88, 3.51, 8.64], [-2.21, 4.87, 9.75], [-2.13, 0.82, 9.76], [-0.17, 3.49, 10.01], [-4.18, 7.54, 10.01], [-1.41, 6.72, 11.01], [-2.93, 2.67, 11.01], [-5.18, 5.38, 11.3], [-4.92, 1.33, 11.3], [-0.84, 2.67, 12.38], [-3.49, 6.72, 12.38], [-4.33, 5.5, 12.52], [-0.0, 1.45, 12.52], [-3.49, 4.29, 12.65], [-0.84, 0.24, 12.65], [-4.93, 1.58, 13.73], [-5.17, 5.63, 13.73], [-2.89, 0.3, 13.95], [-1.44, 4.35, 13.95], [-4.33, 3.47, 15.04], [-0.0, 7.52, 15.04], [-2.29, 2.19, 15.26], [-2.04, 6.24, 15.26], [-3.73, 7.58, 16.33], [-0.6, 3.53, 16.33], [-1.44, 2.32, 16.47], [-2.89, 6.37, 16.47], [-0.6, 1.11, 16.61], [-3.73, 5.15, 16.61], [-2.04, 6.49, 17.69], [-2.29, 2.44, 17.69], [-0.0, 5.21, 17.91], [-4.33, 1.16, 17.91], [-1.44, 0.29, 18.99], [-2.89, 4.34, 18.99], [-5.17, 7.11, 19.21], [-4.93, 3.06, 19.21], [-0.84, 4.4, 20.29], [-3.49, 0.35, 20.29], [-4.33, 7.23, 20.43], [-0.0, 3.18, 20.43], [-3.49, 6.02, 20.56], [-0.84, 1.97, 20.56], [-4.93, 3.32, 21.64], [-5.18, 7.36, 21.64], [-2.89, 2.19, 21.72], [-1.5, 6.2, 21.82], [-4.14, 5.28, 23.04], [-11.42, 1.15, 23.09], [-2.3, 3.86, 23.34], [-2.04, 0.12, 23.02], [-3.77, 1.36, 24.18], [-0.57, 5.41, 23.98], [-1.32, 4.18, 24.41], [-2.78, 0.26, 24.31], [-0.35, 3.06, 24.54], [-3.47, 7.07, 24.61], [-1.82, 0.6, 25.38], [-1.99, 4.44, 25.69], [-5.61, 7.46, 25.45], [-3.99, 3.19, 25.9], [-10.01, 1.27, 7.71], [-5.89, 5.32, 7.71], [-8.04, 0.46, 7.34], [-7.87, 4.51, 7.34], [-9.63, 5.9, 8.29], [-6.28, 1.86, 8.28], [-7.13, 0.64, 8.48], [-8.77, 4.69, 8.49], [-6.25, 7.56, 8.64], [-9.65, 3.51, 8.64], [-7.99, 4.87, 9.75], [-7.91, 0.82, 9.76], [-5.95, 3.49, 10.01], [-9.95, 7.54, 10.01], [-7.18, 6.72, 11.01], [-8.7, 2.67, 11.01], [-10.96, 5.38, 11.3], [-10.7, 1.33, 11.3], [-6.62, 2.67, 12.38], [-9.26, 6.72, 12.38], [-10.1, 5.5, 12.52], [-5.77, 1.45, 12.52], [-9.26, 4.29, 12.65], [-6.62, 0.24, 12.65], [-10.7, 1.58, 13.73], [-10.95, 5.63, 13.73], [-8.66, 0.3, 13.95], [-7.22, 4.35, 13.95], [-10.1, 3.47, 15.04], [-5.77, 7.52, 15.04], [-8.06, 2.19, 15.26], [-7.82, 6.24, 15.26], [-9.51, 7.58, 16.33], [-6.37, 3.53, 16.33], [-7.22, 2.32, 16.47], [-8.66, 6.37, 16.47], [-6.37, 1.11, 16.61], [-9.51, 5.15, 16.61], [-7.82, 6.49, 17.69], [-8.06, 2.44, 17.69], [-5.77, 5.21, 17.91], [-10.1, 1.16, 17.91], [-7.22, 0.29, 18.99], [-8.66, 4.34, 18.99], [-10.95, 7.11, 19.21], [-10.7, 3.06, 19.21], [-6.62, 4.4, 20.29], [-9.26, 0.35, 20.29], [-10.1, 7.23, 20.43], [-5.77, 3.18, 20.43], [-9.26, 6.02, 20.56], [-6.62, 1.97, 20.56], [-10.69, 3.31, 21.63], [-10.95, 7.35, 21.64], [-8.7, 1.95, 21.96], [-7.25, 6.2, 21.83], [-9.89, 5.23, 22.91], [-5.85, 1.2, 23.06], [-7.91, 3.77, 23.25], [-7.92, 8.08, 23.31], [-9.62, 1.12, 24.62], [-6.3, 5.41, 23.97], [-6.99, 4.15, 24.37], [-8.7, 8.05, 24.6], [-6.04, 3.05, 24.63], [-9.51, 6.81, 24.67], [-7.77, 0.03, 25.76], [-7.81, 4.4, 25.59], [-0.13, 6.98, 25.63], [-9.88, 3.6, 25.23], [-1.95, 0.35, 46.42], [-3.28, 6.27, 45.22], [-2.92, 1.79, 45.33], [-0.92, 3.03, 44.69], [-4.06, 3.44, 44.69], [-1.86, 0.32, 43.65], [-0.58, 2.5, 42.17], [-4.66, 4.17, 42.5], [-2.83, 5.67, 42.27], [-1.82, 0.21, 40.94], [-3.75, 2.91, 40.94], [-2.79, 5.61, 39.43], [-2.79, 1.56, 39.43], [-0.86, 2.91, 39.43], [-3.75, 2.91, 37.92], [-1.82, 0.21, 37.92], [-0.86, 2.91, 36.42], [-4.71, 4.26, 36.42], [-2.79, 5.61, 36.42], [-1.82, 0.21, 34.91], [-3.75, 2.91, 34.91], [-2.79, 5.61, 33.4], [-2.79, 1.56, 33.4], [-0.86, 2.91, 33.4], [-3.75, 2.91, 31.89], [-1.82, 0.21, 31.89], [-1.29, 3.21, 30.75], [-4.74, 4.25, 30.29], [-2.76, 5.44, 30.63], [-2.88, 8.04, 29.37], [-3.69, 3.29, 28.44], [-3.03, 5.85, 27.85], [-2.42, 1.31, 27.64], [-0.55, 2.16, 28.42], [-0.88, 7.38, 27.73], [-5.8, 5.74, 46.42], [-7.13, 3.57, 45.22], [-6.77, 7.19, 45.33], [-4.76, 0.33, 44.69], [-7.91, 0.74, 44.69], [-5.71, 5.72, 43.65], [-4.43, 7.9, 42.17], [-8.51, 1.48, 42.5], [-6.68, 2.97, 42.27], [-5.67, 5.61, 40.94], [-7.6, 0.21, 40.94], [-6.63, 2.91, 39.43], [-6.63, 6.96, 39.43], [-4.71, 0.21, 39.43], [-7.6, 0.21, 37.92], [-5.67, 5.61, 37.92], [-4.71, 0.21, 36.42], [-8.56, 1.56, 36.42], [-6.63, 2.91, 36.42], [-5.67, 5.61, 34.91], [-7.6, 0.21, 34.91], [-6.63, 2.91, 33.4], [-6.63, 6.96, 33.4], [-4.71, 0.21, 33.4], [-7.6, 0.21, 31.89], [-5.67, 5.61, 31.89], [-5.04, 0.12, 30.66], [-8.46, 1.78, 30.37], [-6.19, 2.52, 30.46], [-5.71, 6.07, 29.19], [-7.71, 0.29, 28.96], [-6.63, 2.34, 27.6], [-7.14, 5.99, 27.49], [-4.52, 0.86, 26.98], [-5.28, 5.18, 26.64], [-9.65, 3.05, 46.42], [-10.98, 0.87, 45.22], [-10.62, 4.49, 45.33], [-8.61, 5.72, 44.69], [-0.21, 6.14, 44.69], [-9.56, 3.02, 43.65], [-8.28, 5.2, 42.17], [-0.81, 6.87, 42.5], [-10.53, 0.27, 42.27], [-9.52, 2.91, 40.94], [-11.45, 5.61, 40.94], [-10.48, 0.21, 39.43], [-10.48, 4.26, 39.43], [-8.56, 5.61, 39.43], [-11.45, 5.61, 37.92], [-9.52, 2.91, 37.92], [-8.56, 5.61, 36.42], [-0.86, 6.96, 36.42], [-10.48, 0.21, 36.42], [-9.52, 2.91, 34.91], [-11.45, 5.61, 34.91], [-10.48, 0.21, 33.4], [-10.48, 4.26, 33.4], [-8.56, 5.61, 33.4], [-11.45, 5.61, 31.89], [-9.52, 2.91, 31.89], [-8.59, 6.12, 30.71], [-0.96, 7.05, 30.24], [-10.45, 0.03, 30.53], [-8.34, 3.91, 29.32], [-0.37, 5.05, 29.04], [-10.15, 0.31, 27.95], [-10.4, 3.96, 28.19], [-9.24, 6.05, 27.72], [-9.22, 2.5, 27.24]], "relaxed_positions_A": [[-4.23, 1.27, 7.71], [-0.12, 5.32, 7.71], [-2.26, 0.46, 7.34], [-2.09, 4.51, 7.34], [-3.85, 5.9, 8.29], [-0.5, 1.86, 8.28], [-1.36, 0.64, 8.48], [-2.99, 4.69, 8.49], [-0.47, 7.56, 8.64], [-3.88, 3.51, 8.64], [-2.21, 4.87, 9.75], [-2.13, 0.82, 9.76], [-0.17, 3.49, 10.01], [-4.18, 7.54, 10.01], [-1.41, 6.72, 11.01], [-2.93, 2.67, 11.01], [-5.18, 5.38, 11.3], [-4.92, 1.33, 11.3], [-0.84, 2.67, 12.38], [-3.49, 6.72, 12.38], [-4.33, 5.5, 12.52], [0.0, 1.45, 12.52], [-3.49, 4.29, 12.65], [-0.84, 0.24, 12.65], [-4.93, 1.58, 13.73], [-5.17, 5.63, 13.73], [-2.89, 0.3, 13.95], [-1.44, 4.35, 13.95], [-4.33, 3.47, 15.04], [0.0, 7.52, 15.04], [-2.29, 2.19, 15.26], [-2.04, 6.24, 15.26], [-3.73, 7.58, 16.33], [-0.6, 3.53, 16.33], [-1.44, 2.32, 16.47], [-2.89, 6.37, 16.47], [-0.6, 1.11, 16.61], [-3.73, 5.15, 16.61], [-2.04, 6.49, 17.69], [-2.29, 2.44, 17.69], [0.0, 5.21, 17.91], [-4.33, 1.16, 17.91], [-1.44, 0.29, 18.99], [-2.89, 4.34, 18.99], [-5.17, 7.11, 19.21], [-4.93, 3.06, 19.21], [-0.84, 4.4, 20.29], [-3.49, 0.35, 20.29], [-4.33, 7.23, 20.43], [0.0, 3.18, 20.43], [-3.49, 6.02, 20.56], [-0.84, 1.97, 20.56], [-4.93, 3.32, 21.64], [-5.18, 7.36, 21.65], [-2.9, 2.07, 21.8], [-1.45, 6.08, 21.84], [-4.1, 5.25, 22.97], [-11.45, 1.14, 23.01], [-2.29, 3.76, 23.37], [-2.03, -0.07, 23.03], [-3.71, 1.22, 24.19], [-0.56, 5.3, 24.05], [-1.31, 4.07, 24.44], [-2.76, 0.08, 24.32], [-0.35, 2.93, 24.56], [-3.5, 6.92, 24.63], [-1.77, 0.36, 25.39], [-1.99, 4.29, 25.73], [-5.64, 7.35, 25.45], [-4.0, 3.1, 25.75], [-10.01, 1.27, 7.71], [-5.89, 5.32, 7.71], [-8.04, 0.46, 7.34], [-7.87, 4.51, 7.34], [-9.63, 5.9, 8.29], [-6.28, 1.86, 8.28], [-7.13, 0.64, 8.48], [-8.77, 4.69, 8.49], [-6.25, 7.56, 8.64], [-9.65, 3.51, 8.64], [-7.99, 4.87, 9.75], [-7.91, 0.82, 9.76], [-5.95, 3.49, 10.01], [-9.95, 7.54, 10.01], [-7.18, 6.72, 11.01], [-8.7, 2.67, 11.01], [-10.96, 5.38, 11.3], [-10.7, 1.33, 11.3], [-6.62, 2.67, 12.38], [-9.26, 6.72, 12.38], [-10.1, 5.5, 12.52], [-5.77, 1.45, 12.52], [-9.26, 4.29, 12.65], [-6.62, 0.24, 12.65], [-10.7, 1.58, 13.73], [-10.95, 5.63, 13.73], [-8.66, 0.3, 13.95], [-7.22, 4.35, 13.95], [-10.1, 3.47, 15.04], [-5.77, 7.52, 15.04], [-8.06, 2.19, 15.26], [-7.82, 6.24, 15.26], [-9.51, 7.58, 16.33], [-6.37, 3.53, 16.33], [-7.22, 2.32, 16.47], [-8.66, 6.37, 16.47], [-6.37, 1.11, 16.61], [-9.51, 5.15, 16.61], [-7.82, 6.49, 17.69], [-8.06, 2.44, 17.69], [-5.77, 5.21, 17.91], [-10.1, 1.16, 17.91], [-7.22, 0.29, 18.99], [-8.66, 4.34, 18.99], [-10.95, 7.11, 19.21], [-10.7, 3.06, 19.21], [-6.62, 4.4, 20.29], [-9.26, 0.35, 20.29], [-10.1, 7.23, 20.43], [-5.77, 3.18, 20.43], [-9.26, 6.02, 20.56], [-6.62, 1.97, 20.56], [-10.69, 3.31, 21.64], [-10.94, 7.36, 21.65], [-8.69, 1.92, 21.95], [-7.24, 6.16, 21.84], [-9.91, 5.2, 22.87], [-5.81, 1.15, 23.0], [-7.9, 3.76, 23.17], [-7.94, 8.04, 23.29], [-9.65, 1.03, 24.65], [-6.25, 5.32, 23.99], [-7.0, 4.08, 24.32], [-8.71, 7.98, 24.57], [-6.09, 2.94, 24.57], [-9.5, 6.72, 24.6], [-7.78, -0.06, 25.73], [-7.85, 4.32, 25.52], [-0.01, 6.62, 25.83], [-9.88, 3.47, 25.18], [-1.96, 0.5, 46.25], [-3.3, 6.43, 45.05], [-2.94, 1.95, 45.16], [-0.93, 3.18, 44.53], [-4.07, 3.6, 44.52], [-1.87, 0.48, 43.49], [-0.59, 2.66, 42.0], [-4.67, 4.33, 42.34], [-2.84, 5.83, 42.1], [-1.83, 0.37, 40.77], [-3.76, 3.07, 40.77], [-2.8, 5.77, 39.26], [-2.8, 1.72, 39.26], [-0.87, 3.07, 39.26], [-3.76, 3.07, 37.76], [-1.83, 0.37, 37.76], [-0.87, 3.07, 36.25], [-4.72, 4.42, 36.25], [-2.8, 5.77, 36.25], [-1.83, 0.37, 34.74], [-3.76, 3.07, 34.74], [-2.8, 5.77, 33.23], [-2.8, 1.72, 33.23], [-0.87, 3.07, 33.23], [-3.76, 3.07, 31.72], [-1.83, 0.37, 31.72], [-1.4, 3.18, 30.52], [-4.79, 4.38, 30.13], [-2.77, 5.54, 30.47], [-2.86, 8.17, 29.23], [-3.61, 3.28, 28.42], [-3.1, 5.95, 27.69], [-2.4, 1.4, 27.47], [-0.5, 2.24, 28.15], [-0.82, 7.37, 27.75], [-5.81, 5.9, 46.25], [-7.14, 3.73, 45.05], [-6.78, 7.35, 45.16], [-4.78, 0.48, 44.53], [-7.92, 0.9, 44.52], [-5.72, 5.88, 43.49], [-4.44, 8.05, 42.0], [-8.52, 1.63, 42.34], [-6.69, 3.13, 42.1], [-5.68, 5.77, 40.77], [-7.61, 0.37, 40.77], [-6.65, 3.07, 39.26], [-6.65, 7.12, 39.26], [-4.72, 0.37, 39.26], [-7.61, 0.37, 37.76], [-5.68, 5.77, 37.76], [-4.72, 0.37, 36.25], [-8.57, 1.72, 36.25], [-6.65, 3.07, 36.25], [-5.68, 5.77, 34.74], [-7.61, 0.37, 34.74], [-6.65, 3.07, 33.23], [-6.65, 7.12, 33.23], [-4.72, 0.37, 33.23], [-7.61, 0.37, 31.72], [-5.68, 5.77, 31.72], [-5.02, 0.23, 30.51], [-8.48, 1.94, 30.22], [-6.2, 2.61, 30.32], [-5.59, 6.23, 28.98], [-7.77, 0.43, 28.89], [-6.5, 2.32, 27.51], [-7.19, 5.82, 27.49], [-4.5, 0.78, 26.92], [-5.35, 4.88, 26.7], [-9.66, 3.2, 46.25], [-10.99, 1.03, 45.05], [-10.63, 4.65, 45.16], [-8.62, 5.88, 44.53], [-0.22, 6.29, 44.52], [-9.57, 3.18, 43.49], [-8.29, 5.36, 42.0], [-0.82, 7.03, 42.34], [-10.54, 0.43, 42.1], [-9.53, 3.07, 40.77], [-11.46, 5.77, 40.77], [-10.49, 0.37, 39.26], [-10.49, 4.42, 39.26], [-8.57, 5.77, 39.26], [-11.46, 5.77, 37.76], [-9.53, 3.07, 37.76], [-8.57, 5.77, 36.25], [-0.87, 7.12, 36.25], [-10.49, 0.37, 36.25], [-9.53, 3.07, 34.74], [-11.46, 5.77, 34.74], [-10.49, 0.37, 33.23], [-10.49, 4.42, 33.23], [-8.57, 5.77, 33.23], [-11.46, 5.77, 31.72], [-9.53, 3.07, 31.72], [-8.78, 6.34, 30.6], [-0.98, 7.13, 30.11], [-10.5, 0.25, 30.39], [-8.18, 4.22, 29.2], [-0.32, 5.05, 29.01], [-10.13, 0.42, 27.75], [-10.34, 4.03, 28.12], [-9.3, 6.13, 27.55], [-9.08, 2.58, 27.31]], "largest_force_eV_per_A": 0.082}, "notes_on_the_results": {"warnings": ["KHgF₃'s bare levels, and so the dipole, are those of its partly filled plane, and may be far from a real surface's. So may the line-up, where the crystals hardly bond.", "The joined cell has rearranged, moving an atom of F in KHgF₃ by 2.5 Å, and another search could end elsewhere.", "Alone, the slab of KHgF₃ has rearranged, moving an atom of F by 1.5 Å. Its bare levels are that slab's, and the work is measured against it.", "In the joined cell, through much of the slab of KHgF₃, some distances between neighbours have changed by about 0.4 Å beyond any strain, so it may no longer have the structure that is named."]}, "run_times": ["structure search with the learned potential PET-MAD and D3 (245 atoms): 1,021 s on 16 vCPUs (AMD EPYC).", "r²SCAN+rVV10 potentials and edges of a bulk crystal in our DFT code, 2 runs (5 to 14 atoms): 4 to 7 s each on 16 vCPUs (AMD EPYC).", "HSE06 band edges of a bulk crystal in our DFT code, 2 runs (5 to 14 atoms): 11 to 24 s each on 16 vCPUs (AMD EPYC, Intel Xeon).", "r²SCAN+rVV10 relaxation of a slab in our DFT code, 3 runs (105 to 245 atoms): 111 to 2,122 s each on 16 vCPUs (AMD EPYC, Intel Xeon).", "r²SCAN+rVV10 single point of a slab in our DFT code, 3 runs (105 to 245 atoms): 102 to 544 s each on 16 vCPUs (AMD EPYC, Intel Xeon)."]}